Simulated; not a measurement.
{"property": "nucleation of a metal on a surface: a small cluster, flat against heaped", "metal": "Ni", "atoms": 2, "substrate": "bare AlN(10-10)", "series": ["Ni clusters on bare AlN(10-10), by the number of atoms", "Clusters of 2 atoms on bare AlN(10-10), by the metal", "Clusters of 2 Ni atoms, by the substrate"], "slab": "The slab was cut from the bulk crystal, with 4 bilayers and a bare, relaxed back. The lowest 2 are held. Its cell has 96 atoms.", "method": "Plane-wave PAW DFT, with a dipole correction, a 2×2 k-mesh and 0.03 eV of Gaussian smearing, from which the energies are extrapolated to none. r²SCAN+rVV10 (cutoff 510 eV) chose the structures. PBEsol (510 eV) and rev-vdW-DF2 (510 eV) relaxed those again wherever they give a value, with no wider search. All are on r²SCAN+rVV10's lattice. HSE06+D3(BJ) (510 eV) gives single points on r²SCAN+rVV10's structures. In the DFT code each final energy had a search for lower electronic states with collinear spins, which doesn't try every magnetic order. There is no spin–orbit, zero-point or thermal term, and no vibrations were calculated. The free atom is in each method's lowest state, which needn't be the real atom's.", "search": "The learned potentials PET-MAD-S v1.6.0 and PET-OMat-S v1.0.0 (with D3) and a third one relaxed 350 random, grown and altered starts, and any that split or came within 4.3 Å of its periodic image was dropped. r²SCAN+rVV10 at 450 eV on a 1×1 k-mesh shifted off Γ began to relax 10 of their low structures, and went on with 4, of which 1 had the full settings. A potential also chose some of the relaxations' steps, but every structure here ends on DFT's own forces (at most 0.06 eV/Å, or 0.08 in the other relaxed methods). In rev-vdW-DF2 the lone adatom is a lower one, at another site or spin than the one that is printed, from a separate search for its diffusion in the same cell. The clusters had no such search, so that is left out of the agreement on the binding's sign.", "definitions": "A cluster is heaped if an atom sits on top of others, or stands over 1.2 Å above one and clearly further from the slab, so an upright one counts. Any other is called flat, and can be tilted, puckered or even three-dimensional. Either may be a saddle. One under which a bond of the slab has parted counts apart, as reacted. Reactions, alloying and defects weren't searched for. But for their difference, the energies are of the lower of flat and heaped, and a positive binding is a gain.", "known_errors": "This method missed our own marks against measurements. In r²SCAN+rVV10, dimers' binding on metals had a median error of 47% (0.09 eV; always guessing the measured median gives 34%), too strong in 6 of 14, with the right sign in 10 of 11 changes over 0.1 eV. Lone atoms' binding, nearly all on metals, had a median error of 26% (0.53 eV; always guessing the measured median gives 15%), too strong in 21 of 26, with the right sign in 48 of 62 changes over 0.1 eV. Whether the flat cluster of six is the lower gave the observed wetting in 50 of 59 pairs, and wrongly said 'wets' in 9 and 'does not wet' in 0, while guessing that metals alone are wetted gets 50. No nitride, silica or passivated face was among these. A search of twice the effort from another seed, on 25 random pairs of this sort, ended over 0.1 eV lower for 8 of 129 structures and as much higher for 1 (by at most 1.2 eV, or 11% of that one's binding against free atoms). It found 6 forms that the first hadn't, and missed 3. With a denser mesh (and a metal one layer thicker) or a wider sheet, the binding per atom of 12 clusters of four against free atoms moved by at most 0.09 eV (2%). Heaped less flat moved by at most 0.11 eV (10% of its mean size), but for one case whose new search missed the lowest heap, by 2.0 eV.", "doubts": ["Some of these results are doubtful; see the notes after them."], "energies_eV": {"binding per atom, against lone adatoms": {"r²SCAN+rVV10": 0.61, "PBEsol": 0.55, "rev-vdW-DF2": 0.49, "HSE06+D3(BJ)": 0.53}, "binding of the last atom, against a lone adatom": {"r²SCAN+rVV10": 1.22, "PBEsol": 1.11, "rev-vdW-DF2": 0.98, "HSE06+D3(BJ)": 1.07}, "energy per atom over the bulk metal": {"r²SCAN+rVV10": 1.4, "PBEsol": 1.57, "rev-vdW-DF2": 1.37}, "binding per atom, against free atoms": {"r²SCAN+rVV10": 3.45, "PBEsol": 3.89, "rev-vdW-DF2": 3.5, "HSE06+D3(BJ)": 3.02}}, "agreement_on_the_sign": {"binding per atom, against lone adatoms": "all 3 methods agree"}, "forms_not_found": {"heaped": "Of the heaped structures that r²SCAN+rVV10 followed, 3 became flat."}, "structures_in_r²SCAN+rVV10": {"surface_cell_ang": [[10.56, 0.0], [-4.69, 8.77]], "flat": {"shape": "a line", "raised_atoms": 0, "distances_between_neighbours_ang": [2.27], "each_atom's_nearest_in_the_slab_ang": ["N 1.91", "N 1.91"], "heights_over_the_clean_slab's_highest_atom_but_H_ang": [1.5, 1.5], "largest_move_of_a_slab_atom_but_H_ang": 0.24, "bader_charge_e": -0.25, "atoms'_Hirshfeld_moments_muB": [1.0, 1.0], "moment_of_the_cell_muB": 2.0, "highest_filled_and_lowest_empty_level_on_the_mesh_from_the_vacuum_eV": [-4.81, -3.22], "binding_within_the_cluster_lifted_off_and_frozen_eV": 1.97, "binding_of_that_frozen_cluster_to_the_slab_eV": 4.93, "distance_to_its_periodic_image_ang": 8.6, "atoms_from_its_middle_ang": ["Ni 1.00 0.54 0.00", "Ni -1.00 -0.54 0.00"], "nearest_slab_atoms_ang": ["N 1.92 -0.31 -1.45", "N -0.81 -1.76 -1.45", "Al -2.25 1.03 -1.49", "Al 0.40 2.44 -1.49", "Al 0.25 -0.47 -2.35", "N -0.62 1.17 -2.45", "Al -2.50 -1.97 -2.28", "Al 3.04 0.98 -2.28", "N -3.34 -0.29 -2.33", "N 2.11 2.62 -2.33"]}}, "states_in_HSE06+D3(BJ)": {"flat": {"moment_of_the_cell_muB": 2.0, "highest_filled_and_lowest_empty_level_on_the_mesh_from_the_vacuum_eV": [-4.83, -2.67]}, "clean slab": {"band_edges_from_the_vacuum_on_a_2x2_mesh_through_Gamma_eV": [-6.3, -2.43]}}, "lone_adatom": {"binding_against_the_free_atom_eV": {"r²SCAN+rVV10": 2.84, "PBEsol": 3.34, "rev-vdW-DF2": 3.01, "HSE06+D3(BJ)": 2.48}, "in_r²SCAN+rVV10": {"each_atom's_nearest_in_the_slab_ang": ["N 2.05, N 2.05"], "heights_over_the_clean_slab's_highest_atom_but_H_ang": [1.37], "largest_move_of_a_slab_atom_but_H_ang": 0.2, "bader_charge_e": -0.06, "atoms'_Hirshfeld_moments_muB": [1.4], "moment_of_the_cell_muB": 2.0, "highest_filled_and_lowest_empty_level_on_the_mesh_from_the_vacuum_eV": [-4.24, -3.14]}}, "free_atom's_unpaired_electrons": {"r²SCAN+rVV10": 2.0, "PBEsol": 2.0, "rev-vdW-DF2": 2.0, "HSE06+D3(BJ)": 2.0}, "bulk_metal_cohesive_energy_eV": {"r²SCAN+rVV10": 4.85, "PBEsol": 5.46, "rev-vdW-DF2": 4.88}, "clean_slab_in_r²SCAN+rVV10": {"band_edges_from_the_vacuum_on_a_2x2_mesh_through_Gamma_eV": [-5.83, -2.68]}, "notes_on_the_results": {"doubts": ["The program questioned the state or energy of the flat cluster in HSE06+D3(BJ) (dispersion_reference_change) and the free atom in rev-vdW-DF2 (unconfirmed_state)."]}, "run_times": ["relaxations with a learned potential, and not DFT, 5 runs (97 to 98 atoms): 1 to 10 s each on one shared H100.", "search for a cluster's structures on the learned potential PET-MAD-S v1.6.0, 2 runs (97 to 98 atoms): 140 to 314 s each on 8 vCPUs (Intel Xeon).", "search for a cluster's structures on the learned potential PET-OMat-S v1.0.0, 2 runs (97 to 98 atoms): 114 to 370 s each on 8 vCPUs (Intel Xeon).", "r²SCAN+rVV10 points of a first look at a cluster, in the DFT code, 10 runs (97 to 98 atoms): 61 to 283 s each on 8 vCPUs (AMD EPYC, AMD EPYC 9755, Intel Xeon).", "r²SCAN+rVV10 points of a first look at a cluster (first steps chosen on PET-MAD-S v1.6.0, corrected to them), in the DFT code, 2 runs (97 to 98 atoms): 82 to 167 s each on 8 vCPUs (AMD EPYC).", "r²SCAN+rVV10 points of a first look at a cluster (first steps chosen on PET-OMat-S v1.0.0, corrected to them), in the DFT code, 5 runs (97 to 98 atoms): 171 to 535 s each on 8 vCPUs (AMD EPYC, Intel Xeon).", "r²SCAN+rVV10 points that relax a cluster, in the DFT code, 2 runs (97 to 98 atoms): 34 to 90 s each on 8 vCPUs (AMD EPYC, Intel Xeon).", "r²SCAN+rVV10 points that relax a cluster (first steps chosen on PET-OMat-S v1.0.0, corrected to them), in the DFT code, 3 runs (98 atoms): 1,142 to 2,391 s each on 8 vCPUs (AMD EPYC 9755, Intel Xeon).", "r²SCAN+rVV10 points that relax a cluster, with the search for lower states, in the DFT code, 3 runs (97 to 98 atoms): 161 to 226 s each on 16 vCPUs (AMD EPYC, Intel Xeon 6975P-C).", "PBEsol points that relax a cluster, with the search for lower states, in the DFT code, 2 runs (97 to 98 atoms): 113 to 257 s each on 16 vCPUs (AMD EPYC, Intel Xeon).", "rev-vdW-DF2 points that relax a cluster, with the search for lower states, in the DFT code, 2 runs (97 to 98 atoms): 124 to 173 s each on 16 vCPUs (AMD EPYC, Intel Xeon).", "HSE06+D3(BJ) single point of a cluster on its slab, with the search for lower states, in the DFT code, 2 runs (97 to 98 atoms): 933 to 1,104 s each on 32 vCPUs (AMD EPYC 9755).", "r²SCAN+rVV10 single points of a cluster lifted off its slab, with the search for lower states, in the DFT code (2 atoms): 261 s on 8 vCPUs (AMD EPYC 9755).", "r²SCAN+rVV10 relaxation of a clean slab (96 atoms): 105 s on 16 vCPUs (AMD EPYC).", "test of whether clusters break a slab's bonds, on the learned potential PET-MAD-S v1.6.0 (100 atoms): 158 s on 4 vCPUs (AMD EPYC).", "test of whether clusters break a slab's bonds, on the learned potential PET-OMat-S v1.0.0 (100 atoms): 125 s on 4 vCPUs (AMD EPYC).", "drawing of a cluster's random starts, 14 runs (97 to 102 atoms): 1 to 3 s each on 4 vCPUs (AMD EPYC, Intel Xeon).", "r²SCAN+rVV10 points that relax a cluster (first steps chosen on PET-MAD-S v1.6.0, corrected to them), in the DFT code (97 atoms): 550 s on 8 vCPUs (Intel Xeon).", "PBEsol relaxation of a clean slab, 2 runs (96 atoms): 12 to 35 s each on 16 vCPUs (AMD EPYC).", "rev-vdW-DF2 relaxation of a clean slab, 2 runs (96 atoms): 19 to 56 s each on 16 vCPUs (AMD EPYC).", "r²SCAN+rVV10 single point of a clean slab, with the search for lower states, in the DFT code (96 atoms): 53 s on 16 vCPUs (AMD EPYC).", "r²SCAN+rVV10 states of a free atom in the DFT code (1 atoms): 150 s on 8 vCPUs (AMD EPYC).", "r²SCAN+rVV10 relaxation of a bulk metal in the DFT code (1 atoms): 9 s on 8 vCPUs (AMD EPYC).", "r²SCAN+rVV10 single point of a clean slab, for its band edges, in the DFT code (96 atoms): 10 s on one H200.", "PBEsol single point of a clean slab, with the search for lower states, in the DFT code (96 atoms): 61 s on 16 vCPUs (AMD EPYC).", "PBEsol states of a free atom in the DFT code (1 atoms): 27 s on 8 vCPUs (AMD EPYC).", "PBEsol relaxation of a bulk metal in the DFT code (1 atoms): 9 s on 8 vCPUs (AMD EPYC).", "rev-vdW-DF2 single point of a clean slab, with the search for lower states, in the DFT code (96 atoms): 62 s on 16 vCPUs (AMD EPYC).", "rev-vdW-DF2 states of a free atom in the DFT code (1 atoms): 324 s on 8 vCPUs (AMD EPYC).", "rev-vdW-DF2 relaxation of a bulk metal in the DFT code (1 atoms): 10 s on 8 vCPUs (AMD EPYC).", "HSE06+D3(BJ) single point of a clean slab, with the search for lower states, in the DFT code (96 atoms): 27 s on one H200.", "HSE06+D3(BJ) states of a free atom in the DFT code (1 atoms): 253 s on 8 vCPUs (AMD EPYC).", "HSE06+D3(BJ) single point of a clean slab, for its band edges, in the DFT code (96 atoms): 9 s on one H100."]}